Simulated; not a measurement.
{"material": "Pm-3m PdCu₃(111) on R-3c Cr₂O₃(0001)", "family": "metals on semiconductors and insulators", "design": {"substrate": "Cr2O3", "film": "PdCu3", "fit": 1}, "method": "One abrupt interface between two stoichiometric slabs in vacuum, at 0 K, with the film strained to the substrate. Indices are on the axes of each space group's standard setting. Each crystal was relaxed beforehand in r²SCAN+rVV10 in VASP. The learned potential PET-MAD ranked its faces and endings, and with D3 chose the arrangement, and but for magnetic metals and some other magnets set the film's thinning and inner displacements and each slab's far face, which DFT holds as they are. r²SCAN+rVV10 in our DFT code (PAW, 480 eV, dipole correction) relaxed up to 6 Å on each side of the interface, and the same atoms of each slab alone, for up to three pairs of endings. The values are those of the pair with the highest work of separation less the cost of its two cuts, which is the potential's less what the bare slabs gain in DFT. Band edges are those of the unstrained bulk crystals in HSE06, plus any spin–orbit shift from r²SCAN in VASP, lined up by the atoms' potentials in each slab's middle, and followed to the interface along any field there.", "check_against_measurements": {"summary": "The barriers were compared with published measurements on 249 pairs, whatever face was measured and with a pair's two barriers related by its measured gap, and were 0.45 eV off for electrons and 0.53 for holes (root mean square), with the largest misses on wide gaps. Their differences between two substrates under one metal beat predicting none, though for electrons only narrowly without the gaps of over 5 eV, but those between two metals on one substrate didn't: they were 0.44 eV off against 0.38, though 70% of those measured at 0.2 eV or more had the right sign. The works were compared with those of 62 pairs, mostly from liquid drops on ceramics or glass and then raised by 28% (the median by which the solid metals' calculated surface energies exceed their liquids' measured surface tensions), and were 0.76 J/m² too high on average, most of all on nitrides, SiC and diamond, and their differences were worse than predicting none (1.04 against 0.54 J/m²). The dipole is unchecked. Where two metals' barriers were calculated to differ by 0.65 eV or more, the measured difference was typically a third of that, so a ranking of metals is the calculation's, and may not hold in real contacts. The 25 electron barriers that were calculated at 0.6 eV or less, with 1.5 eV or more for holes, were 0.5 eV too low on average. About a fifth of the library was added after this comparison: most of its magnets, ordered alloys and semimetals, every crystal of over 24 atoms, and those with Pr, Nd or a noble gas. Eleven electron barriers with those metals, seven of them Cr's, were then 0.77 eV off, or 0.43 without Cr on BN, which was 2.2 eV too low. Three more were stopped unfinished.", "properties": {"electron barrier": {"bar": "missed, with an error in a change of substrate of 0.63 eV, against a bar of 0.40 and 1.31 for predicting no change", "least_change_taken_as_resolved": "0.65 eV"}, "hole barrier": {"bar": "missed, with an error in a change of substrate of 0.80 eV, against a bar of 0.40 and 1.71 for predicting no change", "least_change_taken_as_resolved": "0.8 eV"}}, "failed": {"a barrier's change between two metals on one substrate": "an error of 0.44 eV, against a bar of 0.40 and 0.38 for predicting no change", "work of separation": "an error in a change of 1.04 J/m², against a bar of 0.45 and 0.54 for predicting no change"}}, "known_limit": "Against measurements of liquid metals on crystals with a gap, this method's works of separation did worse than predicting no change. They are those of ideal, clean faces, and can be many times the measured ones, above all on diamond, SiC and nitrides. Our DFT code often warns that a k-mesh, which is shifted off Γ, lacks the crystal's symmetry. For 107 bulk crystals with that warning, the HSE06 gaps were within 0.1 eV of VASP's. Its effect on the slabs is untested.", "warnings": ["HSE06 can miss a magnet's gap by over 1 eV. It makes those of iron(III)'s and chromium(III)'s oxides too wide, and those of manganese(II)'s compounds too narrow.", "Nothing tests how far the two crystals would react in time, or whether this interface could be grown. Other faces, endings or oxygen contents can give very different values."], "caution": "Some of these results are doubtful; see the notes after them.", "substrate": {"formula": "Cr2O3", "space_group": "R-3c", "lattice_lengths_A": [4.943, 4.943, 13.626], "face": "(0001)", "cells_in_the_ending": 1, "outer_planes_before_relaxing": "Cr, O₃ at 0.9 Å, Cr at 1.9 Å, Cr at 2.3 Å", "on_the_relaxed_bare_face": "each element's outermost atom lies at a depth of 0.0 Å for Cr and 0.4 Å for O", "space_group_note": "The group is that without the spins. The cell was relaxed in a magnetic order of lower symmetry.", "hse06_gap_eV": 4.54, "r2scan_rvv10_gap_without_spin_orbit_coupling_eV": 2.59, "spin_orbit_coupling_included": false, "bare_ionisation_energy_eV": 6.23, "bare_electron_affinity_eV": 1.69}, "film": {"formula": "PdCu3", "space_group": "Pm-3m", "lattice_lengths_A": [3.665, 3.665, 3.665], "face": "(111)", "cells_in_the_ending": 1, "outer_planes_before_relaxing": "PdCu₃, PdCu₃ at 2.1 Å", "on_the_relaxed_bare_face": "each element's outermost atom lies at a depth of 0.0 Å for Pd and 0.1 Å for Cu", "note": "The lattice lengths are the unstrained crystal's, and the bare levels the strained film's.", "bare_work_function_eV": 5.02}, "fit": "1 cell of PdCu₃(111) on 1 of Cr₂O₃(0001), with [1-10] along [1-210], in 21.2 Å² and 64 atoms; the film is strained by −4.6% and −4.6% in the plane and +3.2% along its normal", "values": {"electron_barrier_eV": 1.94, "hole_barrier_eV": 2.61, "work_of_separation_J_per_m2": 1.4, "shortest_distance_across_A": 2.24, "interface_dipole_eV": 1.4}, "standard_errors": {}, "definitions": {"electron_barrier_eV": "The substrate's conduction edge less the Fermi level.", "hole_barrier_eV": "The Fermi level less the substrate's valence edge.", "work_of_separation_J_per_m2": "The energy to part the interface into two relaxed slabs, with the film still strained.", "shortest_distance_across_A": "The shortest distance between an atom of the substrate and one of the film.", "interface_dipole_eV": "How far joining raises the film's levels against the substrate's, from where a common vacuum level puts them."}, "search": ["the learned potential PET-MAD, with D3's dispersion, relaxed 32 placings, and has a work of separation of 1.74 J/m² for this one", "Cr₂O₃ ends, before relaxing and in one cell of its face, in Cr, O₃ at 0.9 Å, Cr at 1.9 Å, Cr at 2.3 Å", "PdCu₃ ends, before relaxing and in one cell of its face, in PdCu₃, PdCu₃ at 2.1 Å", "the potential has no spin, and was given Ga in place of Cr"], "other_endings": [], "bonding": "shortest distance across 2.24 Å (Cu–O, the film's atom first); contacts within 1.17 times their covalent radii and 0.7 Å of both atoms' shortest: Cu–O 9.5 per nm² at 2.24–2.25 Å, Pd–Cr 4.7 per nm² at 2.40 Å, Cu–Cr 9.5 per nm² at 2.80–2.91 Å", "magnetism": ["bulk Cr₂O₃ is antiferromagnetic, with 2.8 µB on Cr, which came lowest from 10 collinear starts in VASP's r²SCAN before it was relaxed, by 23 meV for each magnetic atom; longer and non-collinear orders weren't tried, and the real crystal's may differ", "in our DFT code's spheres, which differ from VASP's, its magnetic atoms nearest the interface have 1.9 µB on Cr, against 2.1 µB on Cr at the bare face; inside the slab they have 2.3 to 2.4 µB on Cr", "Cr₂O₃'s cells are counted as magnetic ones, and its slab's moments needn't cancel", "with spins started as in the bulk, the joined cell has 0.3 µB, and its parts 0.0"], "moments_of_the_structures_atoms_bohr_magnetons": [2.08, -0.05, -0.05, -0.05, -2.23, 2.36, 0.0, 0.0, 0.0, -2.3, 2.3, 0.0, 0.0, 0.0, -2.33, 2.36, 0.0, 0.0, 0.0, -2.34, 2.34, 0.0, 0.0, 0.0, -2.34, 2.34, 0.0, 0.0, 0.0, -2.32, 2.33, 0.0, 0.0, 0.01, -2.35, 2.23, 0.02, 0.02, 0.02, -1.91, 0.0, -0.0, -0.0, -0.0, -0.0, -0.0, -0.0, -0.0, 0.0, -0.0, -0.0, -0.0, 0.01, -0.01, -0.01, -0.0, -0.02, -0.01, -0.01, -0.01, -0.04, -0.0, -0.01, -0.0], "structure": {"cell_A": [[4.943, 0.0, 0.0], [-2.472, 4.281, 0.0], [0.0, 0.0, 43.2]], "symbols": "Cr O O O Cr Cr O O O Cr Cr O O O Cr Cr O O O Cr Cr O O O Cr Cr O O O Cr Cr O O O Cr Cr O O O Cr Pd Cu Cu Cu Pd Cu Cu Cu Pd Cu Cu Cu Pd Cu Cu Cu Pd Cu Cu Cu Pd Cu Cu Cu", "substrate_atoms": 40, "positions_from_the_learned_potential_A": [[-0.0, 2.85, 6.85], [1.76, 2.92, 7.01], [4.12, 1.3, 7.01], [1.54, 0.07, 7.01], [2.47, 1.43, 7.92], [4.94, 0.0, 8.26], [3.23, 2.75, 9.26], [3.24, 0.11, 9.26], [0.94, 1.42, 9.27], [-0.0, 2.85, 10.12], [2.47, 1.43, 10.69], [-0.76, 1.54, 11.53], [-0.76, 4.17, 11.53], [1.52, 2.85, 11.53], [2.47, 4.28, 12.48], [-0.0, 2.85, 12.86], [0.76, 1.32, 13.81], [3.23, 2.96, 13.81], [0.95, 4.28, 13.81], [2.47, 1.43, 14.75], [2.47, 4.28, 15.13], [1.71, 0.11, 16.08], [1.71, 2.74, 16.08], [3.99, 1.43, 16.08], [-0.0, 2.85, 17.02], [2.47, 1.43, 17.4], [0.76, 4.17, 18.35], [0.76, 1.54, 18.35], [-1.52, 2.85, 18.35], [0.0, 0.0, 19.15], [-0.0, 2.85, 19.78], [1.71, 2.94, 20.62], [4.17, 1.32, 20.62], [1.5, 0.01, 20.61], [2.46, 1.42, 21.58], [2.45, 4.28, 21.92], [3.15, 2.81, 22.91], [3.27, 0.13, 22.8], [0.91, 1.34, 22.91], [-0.0, 2.88, 23.37], [4.59, 0.44, 36.35], [3.37, 2.59, 36.31], [0.87, 2.59, 36.31], [2.12, 0.43, 36.31], [2.12, 1.87, 34.16], [0.88, 4.01, 34.17], [-1.59, 4.01, 34.17], [-0.35, 1.86, 34.17], [-0.35, 3.29, 32.02], [0.88, 1.15, 32.01], [3.35, 1.15, 32.0], [2.12, 3.29, 32.0], [4.61, 0.43, 29.92], [3.34, 2.58, 29.77], [0.91, 2.56, 29.88], [2.11, 0.45, 29.78], [2.17, 1.82, 27.35], [0.93, 3.98, 27.87], [-1.59, 3.99, 27.43], [-0.31, 1.83, 27.87], [0.17, 3.0, 25.75], [1.41, 0.84, 24.94], [3.97, 0.79, 25.68], [2.67, 2.93, 24.99]], "relaxed_positions_A": [[-0.0, 2.85, 6.85], [1.76, 2.92, 7.01], [4.12, 1.3, 7.01], [1.54, 0.07, 7.01], [2.47, 1.43, 7.92], [4.94, 0.0, 8.26], [3.23, 2.75, 9.26], [3.24, 0.11, 9.26], [0.94, 1.42, 9.27], [-0.0, 2.85, 10.12], [2.47, 1.43, 10.69], [-0.76, 1.54, 11.53], [-0.76, 4.17, 11.53], [1.52, 2.85, 11.53], [2.47, 4.28, 12.48], [0.0, 2.85, 12.86], [0.76, 1.32, 13.81], [3.23, 2.96, 13.81], [0.95, 4.28, 13.81], [2.47, 1.43, 14.75], [2.47, 4.28, 15.13], [1.71, 0.11, 16.08], [1.71, 2.74, 16.08], [3.99, 1.43, 16.08], [0.0, 2.85, 17.02], [2.47, 1.43, 17.4], [0.76, 4.17, 18.35], [0.76, 1.54, 18.35], [-1.52, 2.85, 18.35], [0.0, -0.0, 19.29], [0.0, 2.85, 19.66], [1.72, 2.92, 20.59], [4.16, 1.32, 20.61], [1.54, 0.0, 20.59], [2.46, 1.4, 21.64], [2.47, 4.26, 21.85], [3.19, 2.78, 22.89], [3.27, 0.04, 22.77], [0.92, 1.33, 22.89], [0.0, 2.83, 23.4], [4.56, 0.47, 36.46], [3.33, 2.61, 36.42], [0.84, 2.61, 36.42], [2.08, 0.45, 36.42], [2.08, 1.9, 34.26], [0.85, 4.04, 34.27], [-1.63, 4.04, 34.27], [-0.39, 1.89, 34.27], [-0.39, 3.32, 32.12], [0.85, 1.18, 32.11], [3.32, 1.18, 32.11], [2.08, 3.32, 32.11], [4.59, 0.45, 30.01], [3.32, 2.6, 29.82], [0.89, 2.58, 29.97], [2.09, 0.47, 29.83], [2.18, 1.83, 27.41], [0.95, 3.98, 27.94], [-1.58, 4.01, 27.46], [-0.29, 1.84, 27.93], [0.19, 3.03, 25.79], [1.41, 0.87, 25.03], [3.97, 0.83, 25.74], [2.69, 2.97, 25.06]], "largest_force_eV_per_A": 0.033}, "notes_on_the_results": {"warnings": ["In the joined cell, through much of the slab of PdCu₃, some distances between neighbours have changed by about 0.3 Å beyond any strain, so it may no longer have the structure that is named."]}, "run_times": ["structure search with the learned potential PET-MAD and D3 (64 atoms): 212 s on 16 vCPUs (AMD EPYC).", "r²SCAN+rVV10 potentials and edges of a bulk crystal in our DFT code (10 atoms): 21 s on 16 vCPUs (AMD EPYC).", "HSE06 band edges of a bulk crystal in our DFT code (10 atoms): 43 s on 16 vCPUs (Intel Xeon).", "r²SCAN+rVV10 relaxation of a slab in our DFT code, 3 runs (24 to 64 atoms): 84 to 559 s each on 16 vCPUs (Intel Xeon).", "r²SCAN+rVV10 single point of a slab in our DFT code, 3 runs (24 to 64 atoms): 47 to 625 s each on 16 vCPUs (Intel Xeon)."]}